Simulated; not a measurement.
{"formula": "BaTeF6", "space_group": "P2_1/c", "property": "Bader charges", "method": {"name": "r²SCAN, with Bader's analysis of the density", "program": "our DFT code", "known_error": "In our tests on over 100 crystals, our DFT code's and VASP's mean charges of an element differed by 0.01 e in the median, and by about 0.3 e at most, in perchlorates, where our DFT code's match a calculation with all the electrons."}, "notes": ["Sites are numbered by element in the order of the structure's list, and are given only where an element's atoms differ by 0.05 e or more.", "A Bader charge is not an oxidation state: in a salt it's usually smaller, and in an alloy it also counts how the atoms share the space.", "Our own script averages the atoms' charges, and gives any maximum of the density on a bond between two like atoms of a non-metal or metalloid to those atoms.", "The values leave out spin–orbit coupling.", "The remaining notes are on the crystal's structure and ground state.", "The gap of a halide in r²SCAN is typically 25 to 35% too narrow, by our tests.", "With spin–orbit coupling a gap in r²SCAN is usually too narrow, so it needn't be nearer the real one than the gap without."], "caution": "The crystal's structure or ground state is in some doubt; see the notes after the results.", "values": {"mean_charges_e": {"Ba": 1.76, "Te": 2.79, "F": -0.76}, "charges_of_unlike_sites_e": {"F1": -0.75, "F2": -0.74, "F3": -0.75, "F4": -0.84, "F5": -0.75, "F6": -0.72}, "mean_basin_volumes_Å3": {"Ba": 23.7, "Te": 14.1, "F": 14.8}}, "structure": {"cell": {"a": 4.675, "b": 12.77, "c": 8.638, "beta": 101.3}, "sites": [["Ba", "4e", 0.1531, 0.0056, 0.2889], ["Te", "4e", 0.41, 0.7253, 0.5368], ["F", "4e", 0.1376, 0.6016, 0.4901], ["F", "4e", 0.2226, 0.1942, 0.4505], ["F", "4e", 0.213, 0.7047, 0.8348], ["F", "4e", 0.2947, 0.5518, 0.0855], ["F", "4e", 0.3557, 0.1179, 0.8259], ["F", "4e", 0.428, 0.1543, 0.1196]], "relaxed_in": "r²SCAN", "starting_structure": "a guess, made by putting other elements into another crystal's structure, and relaxing or resizing it with learned potentials"}, "ground_state": {"method": "r²SCAN", "program": "our DFT code", "energy_above_hull_meV_per_atom": 0, "magnetic_order": "none"}, "notes_on_the_results": {"notes": ["The remaining notes are on the crystal's structure and ground state.", "The ground state's band edges weren't searched for again with spin–orbit coupling, so its gap with that may be too wide."]}, "run_times": {"this_property": ["Our DFT code, r²SCAN single point with Bader charges (32 atoms, 84 k-points): 24 s on 16 vCPUs (AMD EPYC)."]}}